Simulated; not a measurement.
{"material": "amorphous Ge₂₉Si₉Te₄₇.₇Se₁₄.₃", "family": "chalcogenide glasses", "design": {"Ge": 29, "As": 0, "Sb": 0, "Si": 9, "Ga": 0, "chalcogens": {"Te": 77, "Se": 23}}, "nominal_atomic_percent": {"Ge": 29, "Si": 9, "Te": 47.74, "Se": 14.26}, "method": "One small cell of this glass, which a learned potential quenched from the melt. r²SCAN-D3 in the DFT code relaxed the atoms without spin, in a cell whose volume the potential had set, and HSE06 was run on the result. A gap lies between a cell's highest filled and lowest empty levels at Γ. The gap without tail states leaves about four orbitals per hundred atoms out of each band. The formation energy is from the elements' crystals, with no correction. The quench is many orders of magnitude faster than any real melt's, and the glass has no hydrogen or pores, so a deposited film may be denser or lighter. This composition may crystallise or unmix when it is really melted. In tests r²SCAN-D3 lowered the potential's resting cells by 20 to 75 meV/atom, so the potential's structures are approximate.", "check_against_measurements": "None of these values has been checked against measurements.", "atoms_in_the_cell": {"Ge": 23, "Se": 12, "Si": 7, "Te": 38}, "shows_crystalline_order": false, "formation_energy_ev_per_atom": -0.034, "r2scan_gap_ev": 0.543, "r2scan_gap_without_tail_states_ev": 1.103, "hse06_gap_ev": 0.882, "hse06_gap_without_tail_states_ev": 1.477, "relaxation": {"converged": true, "steps": 24, "energy_change_ev": -2.128, "largest_force_left_ev_per_angstrom": 0.042}, "structure_from_the_learned_potential": {"cubic_cell_side_angstrom": 13.842, "positions_angstrom": {"Ge": [[2.17, 12.831, 7.074], [0.901, 7.323, 0.486], [9.558, 6.846, 12.306], [8.606, 12.213, 3.977], [4.149, 0.575, 2.337], [8.419, 0.327, 5.683], [8.847, 3.969, 3.913], [0.236, 8.881, 11.275], [1.349, 4.61, 9.95], [13.643, 8.93, 7.604], [4.969, 8.474, 4.643], [2.753, 11.48, 9.061], [6.19, 10.925, 10.9], [2.857, 9.121, 5.867], [6.106, 4.661, 12.462], [11.437, 2.406, 4.942], [11.385, 8.884, 6.377], [10.086, 10.713, 2.521], [0.075, 7.534, 3.735], [2.566, 6.847, 9.369], [3.383, 12.472, 13.102], [8.333, 10.861, 7.364], [2.483, 2.164, 13.353]], "Se": [[1.022, 13.642, 13.022], [4.586, 0.763, 13.689], [10.601, 0.925, 6.582], [5.081, 7.788, 2.349], [4.923, 6.111, 9.149], [1.865, 1.836, 2.053], [8.569, 9.393, 1.188], [7.083, 6.787, 12.677], [13.781, 2.298, 4.653], [2.918, 12.218, 2.029], [10.587, 5.333, 0.163], [8.28, 5.925, 2.631]], "Si": [[6.093, 5.968, 3.24], [0.73, 2.442, 6.78], [1.176, 13.58, 1.447], [7.41, 11.165, 0.361], [11.583, 4.151, 12.351], [5.202, 4.172, 10.257], [8.663, 2.869, 10.766]], "Te": [[3.136, 2.658, 10.274], [2.658, 8.061, 11.809], [7.109, 13.078, 1.983], [3.944, 0.481, 5.856], [0.224, 4.638, 12.373], [10.657, 4.796, 5.622], [10.329, 0.999, 10.366], [7.305, 13.171, 7.875], [8.365, 9.073, 9.26], [1.538, 9.161, 2.359], [1.213, 7.001, 6.123], [4.04, 9.368, 8.23], [5.26, 10.122, 13.366], [9.512, 7.341, 7.407], [11.408, 8.526, 3.742], [3.909, 4.757, 0.146], [11.288, 12.214, 0.717], [4.369, 13.012, 10.428], [5.741, 6.215, 5.713], [13.32, 4.117, 8.154], [5.119, 3.776, 2.47], [0.237, 0.373, 8.112], [6.902, 2.812, 8.967], [3.139, 3.075, 6.361], [10.821, 11.391, 6.725], [10.294, 2.236, 2.617], [6.979, 2.512, 5.056], [7.211, 10.167, 5.06], [12.969, 12.946, 2.74], [0.078, 5.451, 2.262], [1.167, 11.109, 5.401], [12.647, 8.727, 13.409], [7.722, 2.738, 13.093], [10.187, 4.894, 10.287], [0.296, 11.179, 10.026], [12.82, 7.334, 9.6], [11.494, 1.648, 12.773], [8.281, 12.169, 12.083]]}}, "structure_relaxed_by_dft": {"cubic_cell_side_angstrom": 13.842, "positions_angstrom": {"Ge": [[2.11, 12.673, 7.279], [0.592, 7.71, 0.567], [9.406, 6.782, 11.906], [8.997, 12.436, 3.579], [4.515, 0.55, 2.285], [8.816, 0.575, 5.271], [9.24, 4.393, 3.795], [0.063, 9.0, 11.332], [1.135, 4.044, 10.45], [13.633, 8.986, 7.654], [5.182, 8.473, 4.933], [2.829, 11.442, 9.286], [5.96, 10.065, 11.384], [2.867, 8.906, 5.97], [5.893, 4.699, 12.234], [11.7, 2.727, 4.919], [11.278, 8.901, 6.585], [10.706, 10.777, 2.6], [0.033, 7.61, 3.738], [1.858, 6.342, 9.875], [3.39, 12.398, 13.314], [8.053, 11.164, 6.684], [2.608, 2.182, 13.477]], "Se": [[0.906, 0.165, 13.42], [4.707, 0.664, 13.579], [10.82, 1.168, 6.446], [4.821, 7.563, 2.656], [4.061, 5.717, 9.094], [2.435, 2.044, 2.399], [9.145, 9.52, 1.261], [6.935, 6.784, 11.852], [0.209, 2.687, 4.766], [2.903, 12.375, 2.173], [10.21, 5.235, 13.777], [8.259, 6.347, 2.887]], "Si": [[6.081, 5.883, 3.454], [0.846, 2.387, 6.942], [1.312, 0.152, 1.801], [7.961, 11.187, 0.185], [11.239, 3.909, 12.278], [4.814, 3.916, 10.231], [8.353, 2.807, 10.521]], "Te": [[2.972, 2.135, 10.495], [2.273, 7.762, 12.275], [8.45, 13.44, 1.244], [3.568, 0.218, 5.664], [13.699, 4.279, 12.726], [10.959, 5.116, 5.654], [9.641, 0.711, 10.144], [7.394, 13.591, 7.356], [7.345, 9.291, 8.314], [1.508, 9.294, 2.457], [0.911, 6.953, 6.156], [3.538, 9.1, 8.517], [5.536, 10.488, 0.281], [9.117, 7.473, 7.223], [11.307, 8.409, 3.891], [4.114, 4.934, 0.279], [12.538, 11.74, 1.017], [4.895, 12.468, 10.456], [5.592, 6.01, 5.905], [13.358, 3.956, 8.37], [5.631, 3.652, 2.287], [0.135, 0.27, 8.08], [6.658, 3.117, 8.699], [3.339, 2.762, 6.656], [10.651, 11.402, 6.746], [10.764, 2.65, 2.496], [7.422, 2.817, 4.883], [7.128, 10.696, 4.282], [12.975, 13.689, 3.023], [0.05, 5.624, 2.029], [1.397, 11.018, 5.411], [12.275, 8.769, 13.347], [7.489, 2.776, 12.845], [10.098, 4.69, 10.111], [0.573, 11.462, 10.694], [12.527, 7.588, 9.671], [11.146, 1.377, 12.403], [8.492, 10.982, 11.605]]}}, "run_times": ["a learned potential's quench at 0.5 K/ps in LAMMPS, 4 melts to a run, 4 runs (400 atoms): 4,224 to 4,235 s each on 4 vCPUs (AMD EPYC).", "a learned potential's quench of 6 small cells in LAMMPS (79 atoms): 141 s on 4 vCPUs (AMD EPYC).", "r²SCAN-D3 relaxation, 6 runs (78 to 80 atoms): 131 to 231 s each on 16 vCPUs (AMD EPYC, Intel Xeon).", "r²SCAN-D3 single point, 6 runs (78 to 80 atoms): 9 to 14 s each on 16 vCPUs (AMD EPYC, Intel Xeon).", "HSE06 single point, 6 runs (78 to 80 atoms): 26 to 69 s each on 16 vCPUs (AMD EPYC, Intel Xeon)."]}